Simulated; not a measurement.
{"formula": "Au(AsF6)2", "space_group": "P-1", "property": "band gap", "method": {"name": "HSE06, without phonons or spin–orbit coupling, but for the values that name the coupling", "program": "dft", "known_error": "We have no test on such magnets, and in our tests on 44 magnetic insulators of 3d metals HSE06 missed the measured gap by 0.7 eV on average."}, "notes": ["Whether the gap is direct is judged in the zone of the magnetic cell, which is twice as large as the crystal's primitive cell and folds its bands.", "That is with the moments along c, and is only an estimate, since a magnet's band edges may be other states in the two methods.", "The remaining notes are on the crystal's structure and ground state.", "r²SCAN+rVV10 can choose the wrong magnetic order, or give one to a crystal that really has none."], "caution": "The crystal's structure or ground state is in some doubt; see the notes after the results.", "structure": {"cell": {"a": 5.063, "b": 5.093, "c": 8.303, "alpha": 76.29, "beta": 88.09, "gamma": 69.66}, "sites": [["Au", "1a", 0, 0, 0], ["As", "2i", 0.2457, 0.5325, 0.7307], ["F", "2i", 0.103, 0.2685, 0.2621], ["F", "2i", 0.1764, 0.2999, 0.6371], ["F", "2i", 0.2129, 0.2997, 0.9349], ["F", "2i", 0.2948, 0.7603, 0.5586], ["F", "2i", 0.3173, 0.744, 0.8645], ["F", "2i", 0.4003, 0.6683, 0.2375]], "relaxed_in": "r²SCAN+rVV10", "starting_structure": "a guess, made by putting other elements into another crystal's structure, and relaxing or resizing it with learned potentials"}, "values": {"band_gap_eV": 3.19, "gap_type": "indirect, but nearly direct", "least_direct_gap_eV": 3.21, "band_gap_with_spin_orbit_eV": 3.05, "sizes_of_the_largest_moments_within_atomic_spheres_μB": {"Au": 0.64}}, "ground_state": {"method": "r²SCAN+rVV10", "program": "dft", "energy_above_hull_meV_per_atom": 0, "band_gap_eV": 1.58, "band_gap_with_spin_orbit_eV": 1.44, "magnetic_order": "antiferromagnetic"}, "notes_on_the_results": {"notes": ["The gap with spin–orbit coupling is HSE06's, less the 0.14 eV that the coupling takes from the gap in r²SCAN+rVV10 on this structure.", "The remaining notes are on the crystal's structure and ground state.", "The ground state's band edges weren't searched for again with spin–orbit coupling, so its gap with that may be too wide."]}, "run_times": {"this_property": ["HSE06 single point with band energies (30 atoms, 24 k-points, bands at 4 k-points, spin-polarised): 1.7 min on 16 vCPUs (AMD EPYC)."]}}